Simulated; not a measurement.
{"property": "how strain changes a point defect's energies", "host": "bixbyite In2O3", "formula": "In2O3", "defect": "Ge on a site of In paired with Mg on a site of In", "symbol": "Ge_In–Mg_In", "method": "Plane-wave PAW DFT, in a supercell of 160 sites with one k-point away from Γ, Gaussian smearing of 0.01 eV and no symmetry, at 0 K and without vibrations, dispersion or spin–orbit coupling. Each charge starts from its own lowest site, structure and spin, which a search of many sites, rebonded shapes and random moves had found in r²SCAN and HSE06, without strain and with an older build. HSE06 relaxed the atoms to 0.005 eV/Å without strain, and to 0.01 at each strain of the series. DD-r²SCAN and r²SCAN each moved the atoms again, without strain. Each method has its own lattice and elastic constants, and its cutoff's middle is 510 eV in HSE06, 570 eV in DD-r²SCAN and 570 eV in r²SCAN. DD-r²SCAN is a dielectric-dependent global hybrid on r²SCAN, whose 23.2% of exact exchange is the inverse of r²SCAN's optical permittivity. Each relaxed cell was searched for lower electronic states. A strained one starts from the unstrained structure and magnetic order, so another form may come lower under strain. Dipoles come from the stress less the perfect supercell's, averaged over the defect's own symmetry.", "known_error": "Against measurements, and as a share of their mean size, HSE06 missed the volumes of 12 dopants in Si, Ge, GaAs and diamond by 20% on average, the pressure shifts of 16 levels in Si, Ge, GaAs and InP by 19%, and the traceless dipoles of 6 defects in Si and diamond by 26%, with every clear sign right. Most of those levels' shifts are largely the band's own. No other host was checked, and so no oxide or nitride.", "definitions": "Strain and stress are positive in tension. The conventional cell's a lies along x and its b in the plane of x and y, and tensors are listed as xx, yy, zz, yz, xz and xy. The elastic dipole is minus the formation energy's slope in the strain, with the atoms' chemical potentials fixed. The relaxation volume is that energy's slope in the pressure, where 1 Å³ is 6.24 meV/GPa. It's the crystal's change of volume at a fixed number of sites. An atom's listed neighbours are only its nearest, and may leave out bonds that are over about a tenth longer. Under biaxial strain the crystal is a film on the named plane with a free face, and under uniaxial stress a bar along the named direction with free sides, both by linear elasticity. Slopes are for the printed orientation under each equivalent plane or direction. The series takes at each sign the one that lowers the energy most, as if the defect could turn. The values hold only for the printed form and its copies under the host's symmetry. Any form on an unlike site or along an unlike bond wasn't strained, though it can lie close in energy and have slopes of the other sign.", "notes": ["By the search it can also take the charge +1, at which it wasn't strained."], "host_crystal": {"space_group": "Ia-3", "a_b_c_Å": {"HSE06": [10.139, 10.139, 10.139], "DD-r²SCAN": [10.079, 10.079, 10.079], "r²SCAN": [10.157, 10.157, 10.157]}, "volume_per_atom_Å3": {"HSE06": 13.03, "DD-r²SCAN": 12.8, "r²SCAN": 13.1}, "bulk_modulus_GPa": {"HSE06": 171, "DD-r²SCAN": 186, "r²SCAN": 169}, "elastic_constants_in_HSE06_GPa": {"C11": 260, "C12": 127, "C44": 67}, "band_gap_eV": {"HSE06": 2.64, "DD-r²SCAN": 3.67, "r²SCAN": 1.67}, "gap_under_pressure_meV_per_GPa": {"HSE06": 37.1, "DD-r²SCAN": 35.6, "r²SCAN": 33.7}}, "states": [{"charge": 0, "net_spin_μB": 0, "structure_in_HSE06": {"point_group_within_0.1_Å": "1", "in_words": "One Mg has 6 O at 2.07 to 2.38 Å, and lies on a site of In, which in the perfect crystal has 6 neighbours at a mean 2.19 Å. One Ge has 6 O at 1.90 to 1.99 Å, and lies on a site of In, which in the perfect crystal has 6 neighbours at a mean 2.18 Å.", "nearest_atoms_Å": ["Mg 0.01 -1.08 -1.26", "Ge -0.01 1.08 1.26", "O -1.26 -0.15 0.53", "O 1.25 0.32 0.05", "O 0.79 -0.14 2.58", "O -0.79 2.37 0.02", "O -1.27 1.91 2.55", "O 1.25 2.38 2.09", "O 0.95 -2.55 -0.16", "O -0.95 -2.61 -2.34", "O 1.35 -0.32 -2.73", "O -1.38 0.12 -2.36"]}, "Bader_charges_and_volumes_in_HSE06": "Mg +1.76 e and 5.2 Å³; Ge +2.52 e and 6.7 Å³; the perfect host's In +1.97 e and 12.1 Å³; the perfect host's O -1.32 e and 13.6 Å³", "elastic_dipole_eV": {"HSE06": [-16.2, -15.6, -15.7, -0.8, -1.8, 1.4], "DD-r²SCAN": [-17.5, -16.9, -17.0, -0.6, -1.9, 1.4], "r²SCAN": [-16.2, -15.8, -15.8, -0.7, -1.7, 1.3]}, "relaxation_volume_Å3": {"HSE06": -14.9, "DD-r²SCAN": -14.8, "r²SCAN": -15.1}, "slopes_of_the_formation_energy": {"meV_per_%_of_biaxial_strain": {"(0 0 1)": {"HSE06": 165, "DD-r²SCAN": 172, "r²SCAN": 162}, "(0 1 0)": {"HSE06": 167, "DD-r²SCAN": 175, "r²SCAN": 163}, "(1 0 0)": {"HSE06": 155, "DD-r²SCAN": 162, "r²SCAN": 154}}, "meV_per_%_of_strain_under_uniaxial_stress": {"[1 1 0]": {"HSE06": 37, "DD-r²SCAN": 41, "r²SCAN": 38}, "[1 -1 0]": {"HSE06": 74, "DD-r²SCAN": 77, "r²SCAN": 72}, "[1 0 -1]": {"HSE06": 32, "DD-r²SCAN": 35, "r²SCAN": 33}, "[1 0 1]": {"HSE06": 81, "DD-r²SCAN": 85, "r²SCAN": 78}, "[0 1 -1]": {"HSE06": 42, "DD-r²SCAN": 47, "r²SCAN": 43}, "[0 1 1]": {"HSE06": 62, "DD-r²SCAN": 64, "r²SCAN": 62}}}}], "agreement_of_the_methods": "Each of the defect's volumes and slopes has 3 methods. Of the 10 that aren't close to zero, they agree on every sign, and their range is a median 7% of the largest size.", "series_in_HSE06": {"hydrostatic_pressure": {"volume_change_%": [-1.5, 0.0, 1.5], "pressure_GPa": [2.66, 0.0, -2.47], "band_gap_eV": [2.734, 2.637, 2.543], "charge_0": {"change_in_formation_energy_meV": [-247, 0, 230], "mean_distance_from_Mg_to_its_5_nearest_O_Å": [2.133, 2.145, 2.156], "mean_distance_from_Ge_to_its_6_nearest_O_Å": [1.942, 1.95, 1.959]}}, "biaxial_strain_on_(0 0 1)_unless_another_is_named": {"strain_%": [-2.0, -1.0, 0.0, 1.0, 2.0], "stress_GPa": [-5.54, -2.7, 0.0, 2.56, 4.99], "volume_change_per_unit_strain": 1.02, "band_gap_eV": [2.72, 2.685, 2.637, 2.558, 2.467], "charge_0": {"plane": ["(0 1 0)", "(0 1 0)", null, "(1 0 0)", "(1 0 0)"], "change_in_formation_energy_meV": [-342, -169, 0, 151, 291], "mean_distance_from_Mg_to_its_5_nearest_O_Å": [2.127, 2.136, 2.145, 2.153, 2.16], "mean_distance_from_Ge_to_its_6_nearest_O_Å": [1.939, 1.945, 1.95, 1.956, 1.961]}}, "uniaxial_stress_along_[1 1 0]_unless_another_is_named": {"strain_%": [-1.0, 0.0, 1.0], "stress_GPa": [-1.81, 0.0, 1.74], "volume_change_per_unit_strain": 0.35, "band_gap_eV": [2.654, 2.637, 2.612], "charge_0": {"direction": ["[1 0 1]", null, "[1 0 -1]"], "change_in_formation_energy_meV": [-83, 0, 30], "mean_distance_from_Mg_to_its_5_nearest_O_Å": [2.136, 2.145, 2.142], "mean_distance_from_Ge_to_its_6_nearest_O_Å": [1.949, 1.95, 1.952]}}}, "run_times": ["HSE06 relaxation and search for lower states of the perfect supercell, in the DFT code (160 atoms): 33 s on one H200.", "HSE06 relaxation and search for lower states, in the DFT code (160 atoms): 33 s on one H100.", "HSE06 relaxations and searches for lower states under strain of the perfect supercell, in the DFT code (160 atoms): 53 s on one H100.", "HSE06 relaxations and searches for lower states under strain of the perfect supercell, in the DFT code, 4 runs (160 atoms): 63 to 111 s each on one H200.", "HSE06 relaxations and searches for lower states under strain, in the DFT code (160 atoms): 220 s on one H100.", "DD-r²SCAN relaxation and search for lower states of the perfect supercell, in the DFT code (160 atoms): 50 s on one H100.", "DD-r²SCAN relaxation and search for lower states, in the DFT code (160 atoms): 44 s on one H100.", "r²SCAN relaxation and search for lower states of the perfect supercell, in the DFT code (160 atoms): 91 s on 16 vCPUs (AMD EPYC).", "r²SCAN relaxation and search for lower states, in the DFT code (160 atoms): 147 s on 16 vCPUs (AMD EPYC 9755)."]}